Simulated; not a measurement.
{"property": "how strain changes a point defect's energies", "host": "quartz-type GeO2", "formula": "GeO2", "defect": "a vacancy of Ge paired with an interstitial H", "symbol": "v_Ge–H_i", "method": "Plane-wave PAW DFT, in a supercell of 126 sites with one k-point away from Γ, Gaussian smearing of 0.01 eV and no symmetry, at 0 K and without vibrations, dispersion or spin–orbit coupling. Each charge starts from its own lowest site, structure and spin, which a search of many sites, rebonded shapes and random moves had found in r²SCAN and HSE06, without strain and with an older build. HSE06 relaxed the atoms to 0.005 eV/Å without strain, and to 0.01 at each strain of the series. DD-r²SCAN and r²SCAN each moved the atoms again, without strain. Each method has its own lattice and elastic constants, and its cutoff's middle is 510 eV in HSE06, 570 eV in DD-r²SCAN and 570 eV in r²SCAN. DD-r²SCAN is a dielectric-dependent global hybrid on r²SCAN, whose 33.9% of exact exchange is the inverse of r²SCAN's optical permittivity. Each relaxed cell was searched for lower electronic states, with an open shell's net spin held. A strained one starts from the unstrained structure and magnetic order, so another form may come lower under strain. Dipoles come from the stress less the perfect supercell's, averaged over the defect's own symmetry. Charged formation energies have Kumagai and Oba's correction, with r²SCAN's static permittivity and its slope in the strain. Their dipoles take the band edge's own slope, in place of the program's estimated offset.", "known_error": "Against measurements, and as a share of their mean size, HSE06 missed the volumes of 12 dopants in Si, Ge, GaAs and diamond by 20% on average, the pressure shifts of 16 levels in Si, Ge, GaAs and InP by 19%, and the traceless dipoles of 6 defects in Si and diamond by 26%, with every clear sign right. Most of those levels' shifts are largely the band's own. No other host was checked, and so no oxide or nitride.", "definitions": "Strain and stress are positive in tension. The conventional cell's a lies along x and its b in the plane of x and y, and tensors are listed as xx, yy, zz, yz, xz and xy. The elastic dipole is minus the formation energy's slope in the strain, with the atoms' chemical potentials fixed. The relaxation volume is that energy's slope in the pressure, where 1 Å³ is 6.24 meV/GPa. It's the crystal's change of volume at a fixed number of sites. An atom's listed neighbours are only its nearest, and may leave out bonds that are over about a tenth longer. So these volumes and the series leave out the new site that a vacancy's atom may take elsewhere, which its formation volume and enthalpy would include. A charged defect's values depend on where its electrons go, and have the Fermi level tied to the valence band's top unless they name the conduction band. Where a strain splits either edge, dipoles and slopes take its mean, while the series takes the highest valence state and the lowest conduction one. Under biaxial strain the crystal is a film on the named plane with a free face, and under uniaxial stress a bar along the named direction with free sides, both by linear elasticity. Slopes are for the printed orientation under each equivalent plane or direction. The series takes at each sign the one that lowers the energy most, as if the defect could turn. Each charge is oriented and turned by itself, so the difference of two charges' printed slopes needn't be a level's. The values hold only for the printed form and its copies under the host's symmetry. Any form on an unlike site or along an unlike bond wasn't strained, though it can lie close in energy and have slopes of the other sign.", "notes": ["By the search it can also take the charge -3 and +1, at which it wasn't strained.", "All the methods share a supercell and k-point that needn't have the host's symmetry. Where an unpaired electron has nearly equal orbitals to choose from, that can pick one or turn the dipole."], "host_crystal": {"space_group": "P3_121", "a_b_c_Å": {"HSE06": [5.066, 5.066, 5.698], "DD-r²SCAN": [4.996, 4.996, 5.633], "r²SCAN": [4.987, 4.987, 5.675]}, "volume_per_atom_Å3": {"HSE06": 14.07, "DD-r²SCAN": 13.53, "r²SCAN": 13.58}, "bulk_modulus_GPa": {"HSE06": 37, "DD-r²SCAN": 39, "r²SCAN": 40}, "elastic_constants_in_HSE06_GPa": {"C11": 62, "C12": 19, "C13": 22, "C14": -3, "C24": 3, "C33": 99, "C44": 37, "C56": -3, "C66": 22}, "band_gap_eV": {"HSE06": 5.51, "DD-r²SCAN": 7.84, "r²SCAN": 4.22}, "gap_under_pressure_meV_per_GPa": {"HSE06": 56.0, "DD-r²SCAN": 51.3, "r²SCAN": 41.7}, "dipole_to_add_per_unit_charge_for_the_conduction_band_in_HSE06_eV": [2.2, 2.2, 1.5, 0.0, 0.0, 0.0]}, "states": [{"charge": 0, "net_spin_μB": 1, "structure_in_HSE06": {"point_group_within_0.04_Å": "1", "in_words": "One H lies between the sites, with 1 O at 0.96 Å. One O lies between the sites, with 1 O at 1.44 Å and 1 Ge at 1.82 Å. One O lies between the sites, with 2 Ge at 1.73 to 1.74 Å. A site of Ge, which in the perfect crystal has 4 neighbours at a mean 1.74 Å, is empty, with 3 O at 1.79 to 1.97 Å from its middle. A site of O, which in the perfect crystal has 2 neighbours at a mean 1.74 Å, is empty, with 1 Ge at 1.60 Å from its middle. A site of O, which in the perfect crystal has 2 neighbours at a mean 1.74 Å, is empty, with 1 Ge at 1.62 Å and 1 Ge at 2.29 Å from its middle. The host's other largest moves are O by 0.55 Å, Ge by 0.55 Å, O by 0.43 Å and Ge by 0.34 Å. The largest moments, in μB, are 0.91 on O.", "nearest_atoms_Å": ["H 1.70 -1.08 -1.08", "O 0.69 -1.02 0.75", "O -1.20 1.28 0.27", "O 2.67 -1.02 -1.11", "O 0.28 -2.40 0.87", "Ge -0.52 0.17 1.40", "Ge -1.53 2.75 -0.59", "O -0.05 -1.96 -2.03", "O -2.15 4.13 0.26"]}, "Bader_charges_and_volumes_in_HSE06": "H +0.64 e and 2.0 Å³; O -0.64 e and 13.8 Å³; O -1.33 e and 19.0 Å³; the perfect host's Ge +2.60 e and 7.5 Å³; the perfect host's O -1.30 e and 17.3 Å³", "elastic_dipole_eV": {"HSE06": [0.1, -7.6, 2.2, -2.4, -3.6, 6.4], "DD-r²SCAN": [-0.7, -7.5, 1.7, -2.9, -3.8, 6.2], "r²SCAN": [-0.9, -6.3, 0.5, -1.6, -3.5, 5.4]}, "relaxation_volume_Å3": {"HSE06": -11.2, "DD-r²SCAN": -12.6, "r²SCAN": -11.8}, "slopes_of_the_formation_energy": {"meV_per_%_of_biaxial_strain": {"(0 0 1)": {"HSE06": 85, "DD-r²SCAN": 89, "r²SCAN": 75}}, "meV_per_%_of_strain_under_uniaxial_stress": {"[1 0 0]": {"HSE06": -14, "DD-r²SCAN": -9, "r²SCAN": -10}, "[1 1 0]": {"HSE06": -12, "DD-r²SCAN": -13, "r²SCAN": -19}, "[0 1 0]": {"HSE06": 122, "DD-r²SCAN": 118, "r²SCAN": 105}}}}, {"charge": -1, "net_spin_μB": 0, "structure_in_HSE06": {"point_group_within_0.1_Å": "1", "in_words": "One H lies between the sites, with 1 O at 1.02 Å. One O lies between the sites, with 1 O at 1.44 Å and 1 Ge at 1.80 Å. One O lies between the sites, with 2 Ge at 1.73 Å. A site of Ge, which in the perfect crystal has 4 neighbours at a mean 1.74 Å, is empty, with 3 O at 1.67 to 1.94 Å from its middle. A site of O, which in the perfect crystal has 2 neighbours at a mean 1.74 Å, is empty, with 1 Ge at 1.63 Å from its middle. A site of O, which in the perfect crystal has 2 neighbours at a mean 1.74 Å, is empty, with 1 Ge at 1.61 Å and 1 Ge at 2.27 Å from its middle. The host's other largest moves are Ge by 0.54 Å, O by 0.53 Å, O by 0.50 Å and Ge by 0.33 Å.", "nearest_atoms_Å": ["O 0.71 -0.97 0.88", "H 1.39 -1.34 -1.45", "O -1.22 1.34 0.33", "O 2.35 -1.09 -1.23", "O 0.28 -2.34 0.99", "O 0.14 -2.02 -2.09", "Ge -1.51 2.80 -0.57", "Ge -0.52 0.22 1.43", "O -2.12 4.19 0.26"]}, "Bader_charges_and_volumes_in_HSE06": "H +0.67 e and 1.3 Å³; O -0.62 e and 13.8 Å³; O -1.33 e and 19.0 Å³", "elastic_dipole_eV": {"HSE06": [-2.2, -6.3, 2.3, -2.1, -3.6, 6.7], "DD-r²SCAN": [-3.1, -6.3, 1.4, -2.6, -3.9, 6.6], "r²SCAN": [-3.5, -5.9, 0.8, -2.1, -3.0, 5.6]}, "relaxation_volume_Å3": {"HSE06": -12.9, "DD-r²SCAN": -15.0, "r²SCAN": -15.2}, "relaxation_volume_with_the_Fermi_level_at_the_conduction_band_Å3": {"HSE06": -21.8, "DD-r²SCAN": -23.2, "r²SCAN": -21.9}, "slopes_of_the_formation_energy": {"meV_per_%_of_biaxial_strain": {"(0 0 1)": {"HSE06": 95, "DD-r²SCAN": 100, "r²SCAN": 98}}, "meV_per_%_of_strain_under_uniaxial_stress": {"[1 0 0]": {"HSE06": 12, "DD-r²SCAN": 18, "r²SCAN": 17}, "[1 1 0]": {"HSE06": -22, "DD-r²SCAN": -25, "r²SCAN": -23}, "[0 1 0]": {"HSE06": 117, "DD-r²SCAN": 115, "r²SCAN": 105}}}}], "levels": [{"transition": "(0/-1)", "above_the_valence_band_eV": {"HSE06": 3.05, "DD-r²SCAN": 4.51, "r²SCAN": 2.08}, "growth_of_its_distance_from_the_valence_band_meV_per_GPa": {"HSE06": -10, "DD-r²SCAN": -15, "r²SCAN": -21}, "growth_of_its_distance_from_the_conduction_band_meV_per_GPa": {"HSE06": 66, "DD-r²SCAN": 66, "r²SCAN": 63}}], "agreement_of_the_methods": "Each of the defect's volumes and slopes has 3 methods. Of the 13 that aren't close to zero, they agree on every sign, and their range is a median 14% of the largest size. They agree on the order of the charges' volumes.", "series_in_HSE06": {"hydrostatic_pressure": {"volume_change_%": [-1.5, 0.0, 1.5], "pressure_GPa": [0.57, 0.0, -0.55], "band_gap_eV": [5.543, 5.513, 5.48], "charge_0": {"change_in_formation_energy_meV": [-40, 0, 37], "mean_distance_from_H_to_its_1_nearest_O_Å": [0.965, 0.965, 0.965], "mean_distance_from_an_empty_site_of_Ge_to_its_neighbours_less_any_that_has_left_its_site_Å": [1.872, 1.874, 1.871]}, "charge_-1": {"change_in_formation_energy_meV": [-48, 0, 42], "mean_distance_from_H_to_its_1_nearest_O_Å": [1.015, 1.016, 1.017], "mean_distance_from_an_empty_site_of_Ge_to_its_neighbours_less_any_that_has_left_its_site_Å": [1.815, 1.812, 1.809]}, "(0/-1)_above_the_valence_band_eV": [3.039, 3.047, 3.052]}, "biaxial_strain_on_(0 0 1)": {"strain_%": [-2.0, -1.0, 0.0, 1.0, 2.0], "stress_GPa": [-1.51, -0.73, 0.0, 0.7, 1.36], "volume_change_per_unit_strain": 1.55, "band_gap_eV": [5.557, 5.546, 5.513, 5.474, 5.432], "rise_of_the_valence_top_beyond_its_mean_slope_meV": [26, 3, 0, 0, 0], "charge_0": {"change_in_formation_energy_meV": [-181, -87, 0, 82, 159], "mean_distance_from_H_to_its_1_nearest_O_Å": [0.965, 0.965, 0.965, 0.965, 0.965], "mean_distance_from_an_empty_site_of_Ge_to_its_neighbours_less_any_that_has_left_its_site_Å": [1.894, 1.884, 1.874, 1.864, 1.851]}, "charge_-1": {"change_in_formation_energy_meV": [-233, -102, 0, 92, 178], "mean_distance_from_H_to_its_1_nearest_O_Å": [1.015, 1.016, 1.016, 1.016, 1.015], "mean_distance_from_an_empty_site_of_Ge_to_its_neighbours_less_any_that_has_left_its_site_Å": [1.843, 1.828, 1.812, 1.795, 1.779]}, "(0/-1)_above_the_valence_band_eV": [2.995, 3.032, 3.047, 3.057, 3.066]}, "uniaxial_stress_along_[1 0 0]_unless_another_is_named": {"strain_%": [-1.0, 0.0, 1.0], "stress_GPa": [-0.52, 0.0, 0.54], "volume_change_per_unit_strain": 0.58, "band_gap_eV": [5.525, 5.513, 5.498], "charge_0": {"direction": ["[0 1 0]", null, "[1 0 0]"], "change_in_formation_energy_meV": [-118, 0, -17], "mean_distance_from_H_to_its_1_nearest_O_Å": [0.965, 0.965, 0.965], "mean_distance_from_an_empty_site_of_Ge_to_its_neighbours_less_any_that_has_left_its_site_Å": [1.88, 1.874, 1.876]}, "charge_-1": {"direction": ["[0 1 0]", null, "[1 1 0]"], "change_in_formation_energy_meV": [-115, 0, -26], "mean_distance_from_H_to_its_1_nearest_O_Å": [1.016, 1.016, 1.016], "mean_distance_from_an_empty_site_of_Ge_to_its_neighbours_less_any_that_has_left_its_site_Å": [1.819, 1.812, 1.808]}, "(0/-1)_above_the_valence_band_eV": [3.049, 3.047, 3.038]}}, "run_times": ["HSE06 relaxation and search for lower states of the perfect supercell, in the DFT code (126 atoms): 28 s on one H200.", "HSE06 relaxation and search for lower states, in the DFT code, 2 runs (126 atoms): 37 to 47 s each on one H200.", "HSE06 relaxations and searches for lower states under strain of the perfect supercell, in the DFT code, 5 runs (126 atoms): 38 to 70 s each on one H200.", "HSE06 relaxations and searches for lower states under strain, in the DFT code, 2 runs (126 atoms): 163 to 291 s each on one H200.", "DD-r²SCAN relaxation and search for lower states of the perfect supercell, in the DFT code (126 atoms): 34 s on one H200.", "DD-r²SCAN relaxation and search for lower states, in the DFT code, 2 runs (126 atoms): 47 to 84 s each on one H200.", "r²SCAN relaxation and search for lower states of the perfect supercell, in the DFT code (126 atoms): 163 s on 8 vCPUs (AMD EPYC).", "r²SCAN relaxation and search for lower states, in the DFT code, 2 runs (126 atoms): 247 to 767 s each on 8 vCPUs (Intel Xeon)."]}